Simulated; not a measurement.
{"material": "amorphous Ge₂₅Se₇₅", "family": "chalcogenide glasses", "design": {"Ge": 25, "As": 0, "Sb": 0, "Si": 0, "Ga": 0, "chalcogens": {"Se": 100}}, "nominal_atomic_percent": {"Ge": 25, "Se": 75.0}, "method": "One small cell of this glass, which a learned potential quenched from the melt. r²SCAN-D3 in the DFT code relaxed the atoms without spin, in a cell whose volume the potential had set, and HSE06 was run on the result. A gap lies between a cell's highest filled and lowest empty levels at Γ. The gap without tail states leaves about four orbitals per hundred atoms out of each band. The formation energy is from the elements' crystals, with no correction. The quench is many orders of magnitude faster than any real melt's, and the glass has no hydrogen or pores, so a deposited film may be denser or lighter. This composition may crystallise or unmix when it is really melted. In tests r²SCAN-D3 lowered the potential's resting cells by 20 to 75 meV/atom, so the potential's structures are approximate.", "check_against_measurements": "None of these values has been checked against measurements.", "atoms_in_the_cell": {"Ge": 20, "Se": 60}, "shows_crystalline_order": false, "formation_energy_ev_per_atom": -0.121, "r2scan_gap_ev": 0.827, "r2scan_gap_without_tail_states_ev": 1.573, "hse06_gap_ev": 1.287, "hse06_gap_without_tail_states_ev": 2.185, "relaxation": {"converged": true, "steps": 27, "energy_change_ev": -2.513, "largest_force_left_ev_per_angstrom": 0.04}, "structure_from_the_learned_potential": {"cubic_cell_side_angstrom": 13.835, "positions_angstrom": {"Ge": [[8.076, 0.53, 10.739], [3.513, 10.65, 2.364], [5.479, 7.634, 2.083], [4.213, 2.231, 6.358], [11.936, 4.745, 7.407], [11.849, 4.611, 1.317], [0.387, 2.279, 0.804], [1.07, 2.95, 8.083], [11.569, 1.45, 3.117], [13.25, 12.226, 10.608], [12.646, 8.086, 5.837], [10.176, 7.125, 12.977], [6.405, 13.035, 6.181], [9.381, 12.852, 4.267], [1.818, 12.766, 13.35], [12.631, 8.805, 11.957], [6.417, 7.176, 13.007], [1.314, 9.956, 5.446], [5.346, 5.142, 6.792], [2.151, 9.696, 10.893]], "Se": [[1.828, 11.595, 3.764], [3.187, 8.301, 2.139], [9.226, 12.452, 11.56], [4.646, 0.187, 7.458], [6.383, 1.645, 0.863], [4.513, 9.537, 11.114], [8.746, 2.43, 11.992], [1.625, 8.664, 8.802], [12.26, 2.986, 13.488], [6.444, 7.35, 4.254], [10.215, 9.498, 3.446], [0.95, 7.662, 4.881], [8.222, 12.566, 7.686], [4.514, 2.666, 1.891], [12.301, 10.135, 9.99], [1.065, 8.681, 12.733], [11.441, 3.786, 3.517], [11.128, 0.349, 5.181], [8.529, 0.963, 8.431], [9.292, 10.682, 5.276], [13.736, 3.746, 6.183], [1.171, 0.552, 8.171], [4.471, 6.929, 5.48], [8.266, 6.824, 11.566], [12.813, 13.798, 8.852], [5.908, 13.451, 11.115], [11.999, 6.54, 11.576], [1.866, 12.143, 10.856], [9.907, 12.359, 1.997], [0.157, 3.807, 10.091], [9.805, 4.367, 6.36], [10.856, 7.414, 4.388], [5.338, 10.992, 5.507], [12.261, 13.0, 12.645], [8.553, 4.261, 8.367], [4.569, 7.22, 11.484], [2.449, 1.978, 4.79], [1.53, 4.237, 1.675], [6.662, 9.069, 0.58], [3.835, 11.788, 0.274], [9.792, 5.77, 1.036], [10.012, 0.82, 1.418], [3.479, 3.816, 8.037], [6.612, 2.992, 12.781], [5.737, 11.076, 3.201], [10.906, 9.332, 13.549], [13.645, 11.814, 0.323], [12.293, 7.034, 7.965], [6.091, 3.35, 5.45], [7.382, 0.343, 4.354], [7.028, 6.062, 8.213], [7.047, 11.482, 11.806], [1.915, 1.29, 13.085], [3.801, 0.852, 3.212], [13.79, 5.985, 1.371], [2.797, 10.114, 7.348], [12.932, 10.422, 6.17], [13.786, 0.785, 2.605], [5.768, 5.615, 0.858], [11.728, 3.586, 9.49]]}}, "structure_relaxed_by_dft": {"cubic_cell_side_angstrom": 13.835, "positions_angstrom": {"Ge": [[8.381, 0.094, 11.127], [3.138, 10.673, 2.563], [5.505, 8.019, 1.972], [4.562, 2.635, 6.235], [11.941, 4.299, 7.608], [11.648, 4.555, 1.396], [0.395, 2.328, 0.92], [1.284, 2.224, 7.773], [11.615, 1.24, 3.034], [12.987, 12.193, 10.375], [12.488, 7.741, 6.007], [10.291, 7.13, 13.055], [6.299, 13.114, 6.319], [9.294, 12.687, 4.258], [1.453, 12.815, 13.352], [12.781, 8.695, 12.129], [6.492, 7.929, 12.851], [1.038, 9.688, 5.602], [5.761, 5.445, 6.563], [2.118, 9.866, 10.8]], "Se": [[1.225, 11.275, 3.796], [3.166, 8.315, 2.361], [9.533, 11.987, 11.927], [4.9, 0.696, 7.575], [6.949, 2.615, 1.316], [4.472, 10.238, 10.79], [8.809, 2.349, 11.877], [1.641, 8.624, 8.852], [12.227, 2.892, 13.633], [6.651, 7.852, 4.053], [10.385, 9.388, 3.52], [0.83, 7.391, 5.051], [7.843, 12.151, 7.874], [4.733, 3.201, 1.654], [12.222, 9.964, 10.208], [1.255, 8.736, 12.691], [11.144, 3.542, 3.471], [11.258, 13.82, 4.988], [8.666, 0.343, 8.754], [9.196, 10.579, 5.302], [13.62, 3.434, 6.244], [0.643, 13.654, 7.383], [4.82, 7.297, 5.418], [8.488, 7.627, 11.599], [12.4, 13.316, 8.392], [6.308, 13.327, 12.082], [12.024, 6.51, 11.568], [1.577, 12.309, 10.819], [9.491, 12.245, 1.937], [0.406, 2.876, 9.944], [9.804, 3.683, 6.728], [10.55, 7.36, 4.615], [5.243, 11.098, 5.522], [12.184, 13.475, 12.225], [8.516, 4.409, 8.544], [5.132, 8.002, 10.854], [2.787, 2.275, 4.668], [1.182, 4.3, 2.077], [6.438, 9.724, 0.569], [3.337, 11.647, 0.331], [9.578, 5.517, 0.784], [10.085, 0.587, 1.297], [3.962, 4.377, 7.723], [6.673, 2.606, 12.735], [5.214, 11.65, 3.229], [11.387, 9.026, 0.201], [13.087, 12.095, 0.05], [12.086, 6.66, 8.071], [6.481, 3.613, 5.224], [7.423, 0.322, 4.527], [7.545, 6.393, 7.81], [7.303, 11.137, 11.615], [1.891, 1.313, 13.182], [3.894, 1.298, 2.868], [13.548, 5.988, 1.379], [2.746, 10.009, 7.273], [12.705, 10.076, 6.441], [0.086, 0.807, 2.696], [5.849, 6.178, 0.48], [11.927, 3.212, 9.714]]}}, "run_times": ["a learned potential's quench at 0.5 K/ps in LAMMPS, 4 melts to a run, 4 runs (400 atoms): 4,093 to 7,153 s each on 4 vCPUs (AMD EPYC, Intel Xeon).", "a learned potential's quench of 6 small cells in LAMMPS (80 atoms): 276 s on 4 vCPUs (AMD EPYC).", "r²SCAN-D3 relaxation, 6 runs (80 atoms): 290 to 515 s each on 16 vCPUs (AMD EPYC, Intel Xeon).", "r²SCAN-D3 single point, 6 runs (80 atoms): 8 to 27 s each on 16 vCPUs (AMD EPYC, Intel Xeon).", "HSE06 single point, 6 runs (80 atoms): 31 to 88 s each on 16 vCPUs (AMD EPYC, Intel Xeon)."]}